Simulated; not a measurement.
{"subject": "Diffusion of the Co interstitial along the coincidence interface of B20 CoSi(001) with two sheets of graphene", "series": ["Interstitials diffusing along the coincidence interface of B20 CoSi(001) with two sheets of graphene, in which the moving element changes", "Diffusion of the Co interstitial along interfaces of CoSi (B20), in which the liner or cap changes"], "method": "Plane-wave PAW r²SCAN+rVV10, at a cutoff of 510 eV, with no spin–orbit coupling, zero-point energy, tunnelling or entropy. The periodic cell has 156 sites and one defect, 8.7 Å from its images. Its size is fixed, as are the atoms at its second interface, 14.8 Å away through the CoSi and 6.5 Å on the other side. The sheets were kept from sliding as a whole. The perfect crystal's cell has 128 sites, and meshes that are about as dense. The perfect crystal's lowest form was also relaxed in r²SCAN in a cell of 432 sites. That changes its lowest energy by -0.11 eV in r²SCAN, and the segregation energies count from there. r²SCAN+rVV10, rev-vdW-DF2 and RPBE+D4 take r²SCAN's change. The perfect crystal's barriers are still the smaller cell's. A learned potential proposed the defect's forms and the hops between them, some of several atoms at once, from 4.5 Å into the CoSi, where heights are negative, to 1.0 Å beyond the interface. An optimiser of ours then relaxed on r²SCAN+rVV10's forces the forms that might be lowest, and the forms and saddles of the lowest routes, aiming at 0.03 eV/Å, on 5 k-points and with a Gaussian smearing of 0.25 eV. Those runs had no spin. For some lesser hop it found only a path that stays under the route's top, and no saddle. Hops in which atoms pass from site to site in a ring round the cell, or that take an antisite about half its width from the rest of the defect, were left out. Each relaxed hop was traced from end to end, in steps that move no atom by more than about 1 Å, so a short one may have no points but its ends and its top. No frequencies were calculated. Each energy is a single point on 34 k-points, with a search for lower electronic states, extrapolated from a smearing of 0.15 eV. There the program solves a few k-points and interpolates to the rest, and the search's trials take a coarser mesh. The other methods are such single points on r²SCAN+rVV10's deciding structures, on 34 k-points, scaled to their own volume of CoSi: rev-vdW-DF2 (390 eV, lengths × 1.0103) and RPBE+D4 (390 eV, lengths × 0.9977). Lengths, charges and moments are r²SCAN+rVV10's. A route is a chain of hops that carries the defect on without end, at least partly along the named direction, and its migration barrier is its highest point over that defect's lowest form. Forms with Co on the other element's site, beside an extra atom of that, were sought too, and a barrier counts from one if it's lowest. Hops to them weren't sought systematically, though any that turned up count, and that atom wasn't followed away. The clean interface has the crystal's composition, and a strongly bound defect may mean that a real one doesn't. Each migration barrier counts from the lowest state in its own cell, so where the interface binds the mover it can have a higher one than the crystal and still carry more.", "known_errors": "In random cases without a gap, a second search, twice as hard and on another potential, changed the easiest direction's value by 0.03 eV on average (2% of the mean value), and by over 0.1 eV in 4 of 32, and the other direction's by 0.02 eV on average (1% of the mean value), and by over 0.1 eV in 3 of 32. In tests, mostly of metals' grain boundaries, a new search in a cell of about twice the area changed the easiest direction's value by 0.15 eV on average (8% of the mean value), and by over 0.1 eV in 7 of 12, and the other direction's by 0.13 eV on average (6% of the mean value), and by over 0.1 eV in 3 of 11. One ordered boundary or interface at 0 K isn't a real one, which is more disordered and has many routes. ", "lab_check": "This sort missed its lab check, of activation energies along wires' interfaces. Differences between liners or caps were off by 0.39 eV, or 128% of their measured size. Real liners and caps are often amorphous, and ours are crystals.", "clean_interface": {"method": "r²SCAN+rVV10", "surface_cells_of_wire_and_partner": [4, 15], "angle_between_their_shortest_lattice_vectors_deg": 15.0, "wire_strain_percent": 0, "partner_principal_strains_percent": [0.8, -3.0], "wire_thickness_A": 14.8, "partner_thickness_A": 6.5, "wire_atoms_in_a_full_layer": 16, "wire_atoms_added_at_the_interface": 0, "wires_outer_layers": [{"atoms": 16, "spacing_from_the_partners_first_layer_A": 3.54}], "pairs_across_the_interface": {"Co-C": {"shortest_A": 3.15}, "Si-C": {"shortest_A": 3.19}}, "work_of_separation_J_m2": 0.43, "work_of_parting_one_layer_within_the_wire_J_m2": 3.85, "doubts": ["Some of these results are doubtful; see the notes after them."], "found_by": "learned potentials' searches over translations and the number of the wire's formula units, with the lowest forms relaxed in r²SCAN+rVV10. The orientation and termination were chosen, and the interface was kept sharp.", "notes_on_the_results": {"doubts": ["It has an electronic state 0.74 eV a cell below the one in which it was relaxed."]}}, "doubts": ["Some of these results are doubtful; see the notes after them."], "in_the_perfect_crystal": [{"defect": "the Co interstitial", "searched": {"PET-OMAT": {"starts": 92, "forms": 2, "paths": 252}, "r²SCAN+rVV10": {"forms": 2, "paths": 6, "further_tops_looked_at": 13}}, "forms": [{"form": "A", "atoms_between_sites": ["Co"], "Co_atom_farthest_off_a_site": {"neighbours_A": {"Si": [1.99, 1.99, 1.99], "Co": [2.16]}, "next_atom_beyond_those_A": 2.39, "Voronoi_volume_A3": 8.7, "from_the_nearest_Co_site_A": 1.89, "Bader_charge_e": -1.76, "moment_muB": 0.82}, "host_atoms_well_off_their_sites": 1, "over_the_lowest_form_eV": {"r²SCAN+rVV10": 0.0}}, {"form": "B", "atoms_between_sites": ["Co"], "Co_atom_farthest_off_a_site": {"neighbours_A": {"Si": [1.95, 2.08, 2.08], "Co": [2.14, 2.16]}, "next_atom_beyond_those_A": 2.4, "Voronoi_volume_A3": 9.0, "from_the_nearest_Co_site_A": 1.83, "Bader_charge_e": -1.33, "moment_muB": 0.69}, "host_atoms_well_off_their_sites": 1, "over_the_lowest_form_eV": {"r²SCAN+rVV10": 0.6}}], "main_hops": [{"hop": 1, "between_forms": ["A", "B"], "atoms_that_move_A": [["Si", 0.67]], "Si_at_the_top": {"neighbours_A": {"Co": [1.95, 2.11, 2.25, 2.26, 2.35, 2.4], "Si": [2.3, 2.35]}, "next_atom_beyond_those_A": 2.84, "Voronoi_volume_A3": 9.5, "Bader_charge_e": 0.89, "moment_muB": -0.01}, "top": "Its higher end, as no barrier was found between the two.", "top_over_its_two_ends_eV": {"r²SCAN+rVV10": [0.6, 0.0]}, "top_over_the_lowest_form_eV": {"r²SCAN+rVV10": 0.6}}, {"hop": 2, "between_forms": ["A", "B"], "atoms_that_move_A": [["Co", 2.82]], "Co_at_the_top": {"neighbours_A": {"Si": [1.97, 2.16, 2.29, 2.51], "Co": [2.11, 2.22, 2.49, 2.51]}, "next_atom_beyond_those_A": 2.79, "Voronoi_volume_A3": 9.7, "moment_muB": 0.98}, "top_over_its_two_ends_eV": {"r²SCAN+rVV10": [1.41, 0.81]}, "top_over_the_lowest_form_eV": {"r²SCAN+rVV10": 1.41}}], "lowest_route_in_any_direction": {"hops_in_a_repeat": 5, "repeat_A": 4.38, "highest_hop": 2, "migration_barrier_eV": {"r²SCAN+rVV10": 1.41, "rev-vdW-DF2": 1.22, "RPBE+D4": 1.32}}}], "at_the_interface": [{"defect": "the Co interstitial", "searched": {"PET-OMAT": {"starts": 372, "forms": 39, "paths": 338}, "r²SCAN+rVV10": {"forms": 11, "paths": 11, "further_tops_looked_at": 10}}, "forms": [{"form": "A", "atoms_between_sites": ["Co"], "Co_atom_farthest_off_a_site": {"height_A": -0.18, "neighbours_A": {"C": [2.08, 2.17, 2.2, 2.28, 2.3, 2.32], "Si": [2.22, 2.31]}, "next_atom_beyond_those_A": 2.62, "Voronoi_volume_A3": 11.8, "from_the_nearest_Co_site_A": 2.59, "Bader_charge_e": 0.06, "moment_muB": 0.65}, "host_atoms_well_off_their_sites": 1, "over_the_lowest_form_eV": {"r²SCAN+rVV10": 0.0}}, {"form": "B", "atoms_between_sites": ["Co"], "Co_atom_farthest_off_a_site": {"height_A": -0.16, "neighbours_A": {"C": [2.19, 2.2, 2.2, 2.21, 2.21, 2.24], "Si": [2.19, 2.3]}, "next_atom_beyond_those_A": 2.55, "Voronoi_volume_A3": 11.7, "from_the_nearest_Co_site_A": 2.52, "Bader_charge_e": 0.02, "moment_muB": -0.51}, "host_atoms_well_off_their_sites": 1, "over_the_lowest_form_eV": {"r²SCAN+rVV10": 0.06}}, {"form": "C", "atoms_between_sites": ["Co"], "Co_atom_farthest_off_a_site": {"height_A": -0.29, "neighbours_A": {"C": [2.06, 2.09, 2.34, 2.39, 2.62, 2.62], "Si": [2.24, 2.26], "Co": [2.57, 2.69, 2.7]}, "next_atom_beyond_those_A": 2.98, "Voronoi_volume_A3": 12.3, "from_the_nearest_Co_site_A": 2.56, "Bader_charge_e": 0.08, "moment_muB": 0.86}, "host_atoms_well_off_their_sites": 1, "over_the_lowest_form_eV": {"r²SCAN+rVV10": 0.2}}, {"form": "D", "atoms_between_sites": ["Co"], "Co_atom_farthest_off_a_site": {"height_A": -0.21, "neighbours_A": {"C": [2.05, 2.15, 2.15, 2.43, 2.44, 2.6], "Si": [2.26, 2.26], "Co": [2.5]}, "next_atom_beyond_those_A": 2.82, "Voronoi_volume_A3": 12.3, "from_the_nearest_Co_site_A": 2.44, "Bader_charge_e": 0.08, "moment_muB": 0.71}, "host_atoms_well_off_their_sites": 1, "over_the_lowest_form_eV": {"r²SCAN+rVV10": 0.23}}, {"form": "E", "atoms_between_sites": ["Co"], "Co_atom_farthest_off_a_site": {"height_A": -0.38, "neighbours_A": {"C": [2.01, 2.18], "Si": [2.16, 2.21]}, "next_atom_beyond_those_A": 2.52, "Voronoi_volume_A3": 13.1, "from_the_nearest_Co_site_A": 2.55, "Bader_charge_e": -0.11, "moment_muB": 1.24}, "host_atoms_well_off_their_sites": 1, "over_the_lowest_form_eV": {"r²SCAN+rVV10": 0.3}}, {"form": "F", "atoms_between_sites": ["Co"], "Co_atom_farthest_off_a_site": {"height_A": -0.36, "neighbours_A": {"C": [2.02, 2.16, 2.37], "Si": [2.22, 2.24], "Co": [2.52, 2.62]}, "next_atom_beyond_those_A": 2.65, "Voronoi_volume_A3": 12.8, "from_the_nearest_Co_site_A": 2.49, "Bader_charge_e": 0.04, "moment_muB": 1.03}, "host_atoms_well_off_their_sites": 1, "over_the_lowest_form_eV": {"r²SCAN+rVV10": 0.33}}, {"form": "G", "atoms_between_sites": ["Co"], "Co_atom_farthest_off_a_site": {"height_A": -0.39, "neighbours_A": {"C": [2.07, 2.1, 2.59], "Si": [2.24, 2.27], "Co": [2.39, 2.56]}, "next_atom_beyond_those_A": 2.61, "Voronoi_volume_A3": 13.0, "from_the_nearest_Co_site_A": 2.27, "Bader_charge_e": 0.08, "moment_muB": 1.17}, "host_atoms_well_off_their_sites": 1, "over_the_lowest_form_eV": {"r²SCAN+rVV10": 0.33}}, {"form": "H", "atoms_between_sites": ["Co"], "Co_atom_farthest_off_a_site": {"height_A": -0.32, "neighbours_A": {"C": [2.06, 2.11, 2.31, 2.51], "Si": [2.19, 2.26], "Co": [2.47]}, "next_atom_beyond_those_A": 2.73, "Voronoi_volume_A3": 12.6, "from_the_nearest_Co_site_A": 2.4, "Bader_charge_e": -0.01, "moment_muB": 0.9}, "host_atoms_well_off_their_sites": 1, "over_the_lowest_form_eV": {"r²SCAN+rVV10": 0.5}}, {"form": "I", "atoms_between_sites": ["Co"], "Co_atom_farthest_off_a_site": {"height_A": -0.25, "neighbours_A": {"C": [2.01, 2.1]}, "next_atom_beyond_those_A": 2.33, "Voronoi_volume_A3": 13.0, "from_the_nearest_Co_site_A": 2.26, "Bader_charge_e": 0.35, "moment_muB": -1.49}, "host_atoms_well_off_their_sites": 1, "over_the_lowest_form_eV": {"r²SCAN+rVV10": 0.6}}, {"form": "J", "atoms_between_sites": ["Co"], "Co_atom_farthest_off_a_site": {"height_A": -0.21, "neighbours_A": {"C": [2.0, 2.08, 2.2], "Si": [2.29], "Co": [2.35]}, "next_atom_beyond_those_A": 2.56, "Voronoi_volume_A3": 12.7, "from_the_nearest_Co_site_A": 2.22, "Bader_charge_e": 0.35, "moment_muB": 1.31}, "host_atoms_well_off_their_sites": 1, "over_the_lowest_form_eV": {"r²SCAN+rVV10": 0.64}}, {"form": "K", "atoms_between_sites": ["Co"], "Co_atom_farthest_off_a_site": {"height_A": 0.15, "neighbours_A": {"C": [2.06, 2.1, 2.13, 2.15, 2.15, 2.18], "Si": [2.12], "Co": [2.26]}, "next_atom_beyond_those_A": 3.06, "Voronoi_volume_A3": 12.4, "from_the_nearest_Co_site_A": 2.23, "Bader_charge_e": 0.11, "moment_muB": 1.05}, "host_atoms_well_off_their_sites": 1, "over_the_lowest_form_eV": {"r²SCAN+rVV10": 1.11}}], "main_hops": [{"hop": 1, "between_forms": ["A", "I"], "atoms_that_move_A": [["Co", 2.1]], "Co_at_the_top": {"height_A": -0.27, "neighbours_A": {"C": [1.98, 2.14, 2.38], "Si": [2.21], "Co": [2.31, 2.48]}, "next_atom_beyond_those_A": 2.64, "Voronoi_volume_A3": 13.3, "Bader_charge_e": 0.27, "moment_muB": 1.54}, "top_over_its_two_ends_eV": {"r²SCAN+rVV10": [0.54, -0.06]}, "top_over_the_lowest_form_eV": {"r²SCAN+rVV10": 0.54}}, {"hop": 2, "between_forms": ["A", "B"], "atoms_that_move_A": [["Co", 2.24]], "Co_at_the_top": {"height_A": -0.34, "neighbours_A": {"C": [2.07, 2.11], "Si": [2.16]}, "next_atom_beyond_those_A": 2.38, "Voronoi_volume_A3": 13.5, "Bader_charge_e": 0.14, "moment_muB": 1.45}, "top_over_its_two_ends_eV": {"r²SCAN+rVV10": [0.68, 0.61]}, "top_over_the_lowest_form_eV": {"r²SCAN+rVV10": 0.68}}, {"hop": 3, "between_forms": ["B", "G"], "atoms_that_move_A": [["Co", 2.21]], "Co_at_the_top": {"height_A": -0.33, "neighbours_A": {"C": [2.04, 2.09, 2.46], "Co": [2.29], "Si": [2.4, 2.52]}, "next_atom_beyond_those_A": 2.59, "Voronoi_volume_A3": 13.1, "Bader_charge_e": 0.38, "moment_muB": 1.54}, "top_over_its_two_ends_eV": {"r²SCAN+rVV10": [0.64, 0.37]}, "top_over_the_lowest_form_eV": {"r²SCAN+rVV10": 0.7}}, {"hop": 4, "between_forms": ["C", "G"], "atoms_that_move_A": [["Co", 2.22]], "Co_at_the_top": {"height_A": -0.33, "neighbours_A": {"C": [2.03, 2.09], "Si": [2.15]}, "next_atom_beyond_those_A": 2.44, "Voronoi_volume_A3": 13.5, "Bader_charge_e": 0.21, "moment_muB": 1.5}, "top_over_its_two_ends_eV": {"r²SCAN+rVV10": [0.57, 0.43]}, "top_over_the_lowest_form_eV": {"r²SCAN+rVV10": 0.76}}, {"hop": 5, "between_forms": ["J", "K"], "atoms_that_move_A": [["Co", 1.67]], "Co_at_the_top": {"height_A": -0.05, "neighbours_A": {"C": [2.03, 2.06, 2.25, 2.4], "Si": [2.14], "Co": [2.22]}, "next_atom_beyond_those_A": 2.6, "Voronoi_volume_A3": 13.2, "Bader_charge_e": 0.19, "moment_muB": 1.55}, "top_over_its_two_ends_eV": {"r²SCAN+rVV10": [0.44, -0.03]}, "top_over_the_lowest_form_eV": {"r²SCAN+rVV10": 1.08}}, {"hop": 6, "between_forms": ["K", "C"], "atoms_that_move_A": [["Co", 2.04]], "Co_at_the_top": {"height_A": 0.07, "neighbours_A": {"C": [2.05, 2.09, 2.18, 2.18, 2.28, 2.3], "Si": [2.11, 2.59], "Co": [2.28]}, "next_atom_beyond_those_A": 2.99, "Voronoi_volume_A3": 12.1, "Bader_charge_e": 0.04, "moment_muB": 1.14}, "top_over_its_two_ends_eV": {"r²SCAN+rVV10": [0.11, 1.02]}, "top_over_the_lowest_form_eV": {"r²SCAN+rVV10": 1.22}}, {"hop": 7, "between_forms": ["B", "E"], "atoms_that_move_A": [["Co", 4.62]], "Co_at_the_top": {"height_A": -0.01, "neighbours_A": {"C": [1.98, 2.04, 2.31, 2.43], "Co": [2.12], "Si": [2.14]}, "next_atom_beyond_those_A": 2.72, "Voronoi_volume_A3": 13.2, "Bader_charge_e": 0.07, "moment_muB": 1.24}, "top_over_its_two_ends_eV": {"r²SCAN+rVV10": [1.56, 1.32]}, "top_over_the_lowest_form_eV": {"r²SCAN+rVV10": 1.63}}], "lowest_route_along_[100]": {"hops_in_a_repeat": 7, "repeat_A": {"[100]": 8.75, "[010]": 8.75}, "highest_hop": 7, "migration_barrier_eV": {"r²SCAN+rVV10": 1.63, "rev-vdW-DF2": 1.44, "RPBE+D4": 1.64}}, "lowest_route_along_[010]": {"hops_in_a_repeat": 5, "repeat_A": {"[100]": 0.0, "[010]": 8.75}, "highest_hop": 4, "migration_barrier_eV": {"r²SCAN+rVV10": 0.76, "rev-vdW-DF2": 0.86, "RPBE+D4": 0.6}}}], "result": {"in the perfect crystal": {"migration_barrier_eV": {"r²SCAN+rVV10": 1.41, "rev-vdW-DF2": 1.22, "RPBE+D4": 1.32}}, "along [100]": {"migration_barrier_eV": {"r²SCAN+rVV10": 1.63, "rev-vdW-DF2": 1.44, "RPBE+D4": 1.64}}, "along [010]": {"migration_barrier_eV": {"r²SCAN+rVV10": 0.76, "rev-vdW-DF2": 0.86, "RPBE+D4": 0.6}}, "segregation_energy_eV_negative_if_bound": {"r²SCAN+rVV10": -4.18, "rev-vdW-DF2": -3.78, "RPBE+D4": -4.24}, "easiest_top_over_the_lowest_state_in_the_perfect_crystal_eV": {"r²SCAN+rVV10": -3.41, "rev-vdW-DF2": -2.91, "RPBE+D4": -3.65}, "easiest_direction_less_the_perfect_crystal_eV": {"r²SCAN+rVV10": -0.65, "rev-vdW-DF2": -0.36, "RPBE+D4": -0.72}, "with_the_segregation_energy_counted": {"about": "That difference plus the segregation energy is the change in the activation energy of the flux that this defect carries, while it's dilute and in equilibrium with the perfect crystal. A strongly bound one soon fills its sites, and then gains less. Another defect may carry more.", "easiest_direction_less_the_perfect_crystal_eV": {"r²SCAN+rVV10": -4.82, "rev-vdW-DF2": -4.13, "RPBE+D4": -4.97}, "agreement": "The methods agree on the sign. In r²SCAN+rVV10, rev-vdW-DF2 and RPBE+D4 that flux has a lower activation energy along the interface. They span 0.84 eV, or 17% of the largest."}, "log10_rates": {"about": "The common logarithm of (kT/h) exp(−E/kT), per second, with that migration barrier as E. The prefactor is assumed, and entropies and correlation are left out, so it may be off by a few powers of ten. It's for a defect that is already there.", "at_100_C": {"easiest direction": {"r²SCAN+rVV10": 2.6, "rev-vdW-DF2": 1.3}, "perfect crystal": {"r²SCAN+rVV10": -6.2, "rev-vdW-DF2": -3.6, "RPBE+D4": -4.9, "spread": 2.6}}, "at_400_C": {"easiest direction": {"r²SCAN+rVV10": 7.5, "rev-vdW-DF2": 6.7}, "perfect crystal": {"r²SCAN+rVV10": 2.6, "rev-vdW-DF2": 4.0, "RPBE+D4": 3.3, "spread": 1.4}}}}, "structures": {"of": "the Co interstitial, at the interface, relaxed in r²SCAN+rVV10", "cell_A": [[8.7486, 0.0, 0.0], [0.0, 8.7486, 0.0], [1.9064, 1.4703, 21.3063]], "interface_at_z_A": 10.65, "symbols": "Si Si Si Si Si Si Si Si C C C C C C C C C C C C C C C C C C C C C C C C C C C C C C Co Co Co Co Co Co Co Co Si Si Si Si Si Si Si Si Si Si Si Si Si Si Si Si Si Si Si Si Si Si Si Si Si Si Si Si Si Si Si Si Si Si Si Si Si Si Si Si C C C C C C C C C C C C C C C C C C C C C C C C C C C C C C Co Co Co Co Co Co Co Co Co Co Co Co Co Co Co Co Co Co Co Co Co Co Co Co Co Co Co Co Co Co Co Co Co Co Co Co Co Co Co Co Co", "lowest_form_A": [[2.72, 9.49, 18.76], [2.71, 5.11, 18.76], [7.09, 9.47, 18.76], [7.09, 5.1, 18.76], [5.71, 2.85, 19.35], [5.71, 7.23, 19.33], [10.09, 2.85, 19.35], [10.08, 7.22, 19.34], [1.84, 2.95, 15.55], [2.82, 3.93, 15.56], [2.43, 5.28, 15.56], [3.41, 6.26, 15.57], [3.01, 7.62, 15.57], [3.99, 8.6, 15.55], [3.59, 1.2, 15.54], [4.57, 2.18, 15.56], [4.18, 3.54, 15.57], [5.16, 4.51, 15.56], [4.76, 5.87, 15.55], [5.74, 6.85, 15.56], [5.34, 8.2, 15.56], [6.32, 9.18, 15.57], [5.92, 1.79, 15.56], [6.9, 2.76, 15.58], [6.51, 4.12, 15.56], [7.49, 5.1, 15.55], [7.09, 6.45, 15.57], [8.07, 7.43, 15.6], [7.68, 8.79, 15.59], [8.65, 9.76, 15.58], [8.26, 2.37, 15.58], [9.24, 3.35, 15.56], [8.84, 4.7, 15.56], [9.82, 5.68, 15.57], [9.43, 7.03, 15.6], [1.66, 8.01, 15.58], [10.01, 9.37, 15.57], [2.24, 1.6, 15.54], [3.53, 2.92, 18.77], [3.52, 7.29, 18.76], [7.9, 2.9, 18.75], [7.9, 7.28, 18.75], [4.87, 9.44, 19.57], [4.88, 5.07, 19.57], [9.25, 9.44, 19.57], [9.25, 5.07, 19.57], [3.52, 2.01, 20.87], [3.52, 6.39, 20.86], [7.89, 2.01, 20.86], [7.9, 6.38, 20.86], [2.97, 7.08, 0.37], [2.97, 2.7, 0.37], [7.35, 7.08, 0.37], [7.35, 2.7, 0.37], [0.78, 7.9, 1.76], [0.78, 3.52, 1.76], [5.16, 7.89, 1.76], [5.16, 3.52, 1.76], [3.79, 1.32, 2.57], [3.79, 5.7, 2.57], [8.17, 1.32, 2.57], [8.17, 5.7, 2.57], [1.6, 0.5, 3.95], [1.61, 4.88, 3.95], [5.98, 0.5, 3.95], [5.98, 4.88, 3.95], [2.97, 7.06, 4.76], [2.97, 2.68, 4.76], [7.34, 7.06, 4.76], [7.34, 2.68, 4.76], [0.78, 7.87, 6.16], [0.79, 3.5, 6.14], [5.15, 7.87, 6.15], [5.16, 3.5, 6.14], [3.8, 1.28, 6.98], [3.8, 5.67, 6.96], [8.17, 1.27, 6.97], [8.17, 5.66, 6.96], [1.6, 9.23, 8.49], [1.63, 4.81, 8.48], [5.97, 9.2, 8.46], [5.99, 4.83, 8.48], [3.0, 6.91, 9.1], [2.98, 2.61, 9.06], [7.35, 6.92, 9.05], [7.36, 2.56, 9.05], [1.7, 2.85, 12.22], [3.06, 2.45, 12.22], [2.29, 5.17, 12.17], [3.64, 4.78, 12.18], [2.88, 7.51, 12.19], [4.24, 7.11, 12.22], [3.46, 1.11, 12.21], [4.81, 9.45, 12.22], [4.04, 3.43, 12.22], [5.39, 3.03, 12.25], [4.62, 5.76, 12.21], [5.97, 5.36, 12.24], [5.2, 8.09, 12.23], [6.56, 7.7, 12.23], [5.79, 1.68, 12.25], [7.14, 1.29, 12.25], [6.37, 4.01, 12.25], [7.72, 3.62, 12.24], [6.95, 6.34, 12.22], [8.3, 5.95, 12.19], [7.53, 8.68, 12.2], [8.88, 8.29, 12.17], [8.12, 2.27, 12.26], [9.47, 1.88, 12.24], [8.7, 4.6, 12.2], [1.31, 4.2, 12.19], [9.28, 6.93, 12.17], [1.89, 6.53, 12.17], [1.12, 9.28, 12.21], [2.48, 8.87, 12.2], [2.64, 8.53, 20.86], [2.64, 4.15, 20.86], [7.02, 8.52, 20.86], [7.02, 4.15, 20.86], [3.86, 0.47, 0.43], [3.86, 4.85, 0.42], [8.23, 0.47, 0.43], [8.23, 4.85, 0.42], [1.65, 1.38, 1.71], [1.65, 5.75, 1.71], [6.03, 1.38, 1.71], [6.03, 5.75, 1.71], [2.92, 7.94, 2.62], [2.92, 3.56, 2.62], [7.3, 7.94, 2.62], [7.3, 3.56, 2.62], [0.74, 7.02, 3.9], [0.74, 2.64, 3.9], [5.11, 7.02, 3.9], [5.11, 2.64, 3.9], [3.84, 0.45, 4.81], [3.84, 4.82, 4.8], [8.21, 0.45, 4.81], [8.21, 4.82, 4.8], [1.66, 1.35, 6.1], [1.67, 5.73, 6.09], [6.03, 1.35, 6.09], [6.04, 5.73, 6.09], [2.92, 7.9, 6.98], [2.93, 3.52, 6.96], [7.28, 7.89, 6.97], [7.29, 3.52, 6.96], [0.78, 6.96, 8.26], [0.77, 2.6, 8.24], [5.14, 6.98, 8.26], [5.15, 2.6, 8.25], [3.78, 9.18, 9.14], [3.82, 4.76, 9.06], [8.17, 9.1, 9.09], [8.18, 4.75, 9.05], [1.66, 8.04, 10.47]], "top_of_the_easiest_route_A": [[2.72, 9.49, 18.76], [2.71, 5.11, 18.76], [7.09, 9.47, 18.76], [7.09, 5.1, 18.76], [5.71, 2.85, 19.35], [5.71, 7.23, 19.33], [10.09, 2.85, 19.35], [10.08, 7.22, 19.34], [1.84, 2.95, 15.55], [2.82, 3.93, 15.56], [2.43, 5.28, 15.56], [3.41, 6.26, 15.57], [3.01, 7.62, 15.57], [3.99, 8.6, 15.55], [3.59, 1.2, 15.54], [4.57, 2.18, 15.56], [4.18, 3.54, 15.57], [5.16, 4.51, 15.56], [4.76, 5.87, 15.55], [5.74, 6.85, 15.56], [5.34, 8.2, 15.56], [6.32, 9.18, 15.57], [5.92, 1.79, 15.56], [6.9, 2.76, 15.58], [6.51, 4.12, 15.56], [7.49, 5.1, 15.55], [7.09, 6.45, 15.57], [8.07, 7.43, 15.6], [7.68, 8.79, 15.59], [8.65, 9.76, 15.58], [8.26, 2.37, 15.58], [9.24, 3.35, 15.56], [8.84, 4.7, 15.56], [9.82, 5.68, 15.57], [9.43, 7.03, 15.6], [1.66, 8.01, 15.58], [10.01, 9.37, 15.57], [2.24, 1.6, 15.54], [3.53, 2.92, 18.77], [3.52, 7.29, 18.76], [7.9, 2.9, 18.75], [7.9, 7.28, 18.75], [4.87, 9.44, 19.57], [4.88, 5.07, 19.57], [9.25, 9.44, 19.57], [9.25, 5.07, 19.57], [3.51, 2.02, 20.86], [3.51, 6.4, 20.86], [7.89, 2.02, 20.86], [7.89, 6.39, 20.86], [2.96, 7.1, 0.37], [2.96, 2.72, 0.37], [7.34, 7.1, 0.37], [7.34, 2.72, 0.37], [0.77, 7.93, 1.75], [0.76, 3.55, 1.75], [5.14, 7.93, 1.75], [5.14, 3.55, 1.75], [3.77, 1.37, 2.56], [3.77, 5.74, 2.56], [8.14, 1.37, 2.56], [8.14, 5.74, 2.56], [1.57, 0.55, 3.94], [1.57, 4.93, 3.92], [5.95, 0.55, 3.94], [5.95, 4.93, 3.93], [2.94, 7.12, 4.74], [2.94, 2.74, 4.74], [7.31, 7.12, 4.74], [7.3, 2.74, 4.74], [0.74, 7.96, 6.13], [0.73, 3.55, 6.1], [5.11, 7.95, 6.14], [5.11, 3.57, 6.13], [3.74, 1.37, 6.97], [3.76, 5.76, 6.94], [8.12, 1.37, 6.95], [8.1, 5.76, 6.92], [1.56, 9.3, 8.48], [1.54, 4.92, 8.17], [5.92, 9.3, 8.47], [5.93, 4.92, 8.46], [2.92, 7.05, 9.1], [2.89, 2.74, 9.11], [7.31, 7.02, 9.04], [7.3, 2.66, 9.05], [1.77, 2.86, 12.31], [3.12, 2.47, 12.32], [2.36, 5.21, 12.22], [3.72, 4.8, 12.25], [2.93, 7.54, 12.3], [4.29, 7.14, 12.29], [3.52, 1.12, 12.3], [4.87, 9.48, 12.29], [4.1, 3.45, 12.3], [5.45, 3.06, 12.29], [4.69, 5.79, 12.27], [6.04, 5.39, 12.27], [5.26, 8.12, 12.29], [6.62, 7.73, 12.29], [5.85, 1.71, 12.29], [7.2, 1.31, 12.29], [6.43, 4.04, 12.27], [7.78, 3.64, 12.25], [7.02, 6.38, 12.28], [8.37, 5.99, 12.26], [7.6, 8.71, 12.29], [8.95, 8.31, 12.3], [8.18, 2.29, 12.29], [9.54, 1.89, 12.31], [8.76, 4.62, 12.2], [1.37, 4.21, 12.24], [9.35, 6.96, 12.3], [1.95, 6.57, 12.28], [1.18, 9.29, 12.31], [2.54, 8.89, 12.31], [2.63, 8.54, 20.86], [2.63, 4.17, 20.86], [7.0, 8.53, 20.85], [7.0, 4.16, 20.86], [3.84, 0.5, 0.42], [3.84, 4.87, 0.42], [8.21, 0.5, 0.42], [8.22, 4.87, 0.42], [1.63, 1.41, 1.7], [1.63, 5.78, 1.7], [6.0, 1.41, 1.7], [6.0, 5.78, 1.7], [2.9, 7.98, 2.61], [2.9, 3.6, 2.61], [7.27, 7.98, 2.61], [7.27, 3.6, 2.61], [0.7, 7.07, 3.89], [0.7, 2.69, 3.88], [5.08, 7.07, 3.89], [5.08, 2.69, 3.89], [3.8, 0.52, 4.8], [3.8, 4.89, 4.79], [8.18, 0.52, 4.8], [8.18, 4.89, 4.78], [1.62, 1.42, 6.08], [1.61, 5.81, 6.05], [5.99, 1.43, 6.08], [5.98, 5.81, 6.07], [2.87, 7.98, 6.97], [2.89, 3.59, 6.92], [7.24, 7.98, 6.95], [7.24, 3.61, 6.95], [0.72, 7.08, 8.23], [0.71, 2.7, 8.23], [5.09, 7.08, 8.25], [5.08, 2.7, 8.25], [3.72, 9.26, 9.09], [3.74, 4.9, 9.06], [8.11, 9.22, 9.05], [8.15, 4.85, 9.02], [10.31, 4.84, 10.32]]}, "notes_on_the_results": {"doubts": ["For the Co interstitial, at the interface: in r²SCAN+rVV10, the cell without the defect is magnetic, which may be an artefact.", "For the Co interstitial, at the interface: in RPBE+D4, the program warns that its dispersion energy at its lowest form may not compare with other structures'.", "For the Co interstitial, at the interface: the final single point at its lowest form is magnetic, which lowers it by 0.92 eV in r²SCAN+rVV10, and it wasn't relaxed in that state.", "For the Co interstitial, at the interface: in RPBE+D4, the program warns that its dispersion energy at its highest point along [100] may not compare with other structures'.", "For the Co interstitial, at the interface: the final single point at its highest point along [100] is magnetic, which lowers it by 0.97 eV in r²SCAN+rVV10, and it wasn't relaxed in that state.", "For the Co interstitial, at the interface: in RPBE+D4, the program warns that its dispersion energy at its highest point along [010] may not compare with other structures'.", "For the Co interstitial, at the interface: the final single point at its highest point along [010] is magnetic, which lowers it by 1.19 eV in r²SCAN+rVV10, and it wasn't relaxed in that state.", "For the Co interstitial, at the interface: the final single points moved its barrier along [010] by -0.28 eV, or 27%, so another route might be lower at their settings.", "For the Co interstitial, in the perfect crystal: the final single point at its lowest form is magnetic, which lowers it by 0.38 eV in r²SCAN+rVV10, 0.07 eV in rev-vdW-DF2 and 0.10 eV in RPBE+D4, and it wasn't relaxed in that state.", "For the Co interstitial, in the perfect crystal: the final single point at its highest point in any direction is magnetic, which lowers it by 0.29 eV in r²SCAN+rVV10 and 0.07 eV in RPBE+D4, and it wasn't relaxed in that state.", "r²SCAN gives CoSi moments here that are probably that functional's error, and which have moved its values at such interfaces by up to about 30%. So the other methods are the better guide.", "In the perfect crystal's larger cell, r²SCAN's final single point has forces of up to 0.58 eV/Å, so that form may lie somewhat lower."]}, "run_times": ["r²SCAN+rVV10 stresses of the perfect crystal, for its lattice, in the DFT code (8 atoms): 21 s on 16 vCPUs (AMD EPYC).", "search for forms and paths on the learned potential PET-OMAT (157 atoms): 3,509 s on 16 vCPUs (AMD EPYC).", "r²SCAN+rVV10 relaxations of forms, paths and saddles in the DFT code, 38 runs (129 to 157 atoms): 208 to 4,406 s each on 8 vCPUs (AMD EPYC, AMD EPYC 9755, Intel Xeon).", "search for forms and paths on the learned potential PET-OMAT, 13 runs (129 to 157 atoms): 3 to 2,735 s each on 8 vCPUs (AMD EPYC, Intel Xeon).", "r²SCAN+rVV10 single point, with a search for lower electronic states, in the DFT code, 22 runs (129 to 157 atoms): 1,363 to 10,078 s each on 16 vCPUs (AMD EPYC, AMD EPYC 9755, Intel Xeon).", "rev-vdW-DF2 stresses of the perfect crystal, for its lattice, in the DFT code (8 atoms): 12 s on 16 vCPUs (AMD EPYC).", "rev-vdW-DF2 single point, with a search for lower electronic states, in the DFT code, 3 runs (157 atoms): 24 to 31 s each on one H100.", "RPBE+D4 stresses of the perfect crystal, for its lattice, in the DFT code (8 atoms): 8 s on 16 vCPUs (AMD EPYC).", "RPBE+D4 single point, with a search for lower electronic states, in the DFT code, 3 runs (157 atoms): 28 to 33 s each on one H100.", "r²SCAN+rVV10 single point, with a search for lower electronic states, in the DFT code, 2 runs (128 to 156 atoms): 35 to 107 s each on one H200.", "rev-vdW-DF2 single point, with a search for lower electronic states, in the DFT code, 2 runs (128 to 156 atoms): 20 to 21 s each on one H200.", "RPBE+D4 single point, with a search for lower electronic states, in the DFT code, 2 runs (128 to 156 atoms): 18 to 19 s each on one H200.", "rev-vdW-DF2 single point, with a search for lower electronic states, in the DFT code, 2 runs (129 atoms): 736 to 1,005 s each on 16 vCPUs (Intel Xeon Platinum 8259CL, Intel Xeon Platinum 8488C).", "RPBE+D4 single point, with a search for lower electronic states, in the DFT code, 2 runs (129 atoms): 393 to 451 s each on 16 vCPUs (Intel Xeon 6975P-C).", "r²SCAN relaxation (129 atoms): 165 s on 8 vCPUs (AMD EPYC).", "r²SCAN single point, with a search for lower electronic states, in the DFT code (128 atoms): 32 s on one H200.", "r²SCAN single point, with a search for lower electronic states, in the DFT code, 3 runs (129 to 433 atoms): 54 to 262 s each on one H100.", "r²SCAN relaxation (433 atoms): 21 s on one H100."]}